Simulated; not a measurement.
{"reaction": "SiCl(CH3)3 + NH2 → SiCl(CH2)(CH3)2 + NH3", "what": "Abstraction in the gas: NH2 takes H from C.", "about": "One reaction of two uncharged molecules in the gas. The first is a precursor for atomic layer or chemical vapour deposition, a fragment of one or the product of its earlier exchanges, and the other a co-reactant, etchant, by-product or radical that it may meet. Such reactions run where doses overlap, and are only analogues of those on a surface. The reaction was listed by rule, so the same pair may react faster in another way, and its molecules may never have been made. Each is taken as a monomer, though some, such as BH3 and many of Al's, dimerise. Formulas show which atoms are joined, and no multiple bonds.", "method": {"program": "PySCF 2.15.1, in Gaussian basis sets with density fitting. Elements beyond Kr have scalar-relativistic core potentials, and lighter ones no relativity.", "search": "The learned potential OrbMol-v2 searched each molecule's shapes, conformers and spins. It sought the path from random guesses with the bonds half made, and by drawing the free molecules together, and followed each saddle down on both sides. Isomers of one complex are taken to interconvert freely.", "structures": "The lowest few forms of each molecule and the lowest path's saddles were relaxed in ωB97X-D3(BJ), in def2-TZVP with def2-SVP on C and H. So were that path's intermediates, and the reactants' complex and the deepest one where the potential binds them by over 34 kJ/mol, in one whole spin. That functional also gave the harmonic vibrations (by finite differences), the dipoles, the Mayer bond orders and the Hirshfeld charges, whose free atoms are spherical, spin-restricted Hartree–Fock ones.", "energies": "Single points on those structures in def2-TZVPD, with no counterpoise correction. ωB97M-V is the main method, and each molecule has the spin that is lowest in it. Open shells are unrestricted, and so is a singlet saddle, pair's complex or molecule with a partly filled d shell, where ωB97X-D3(BJ) finds that lower. Those states were tested for stability only in that functional, from which the others start. The d⁰ molecules of Cr, Ru and Os were tested too, unless a doubt says otherwise, but are taken as open shells only where all four functionals prefer that by 8 kJ/mol or more, since exact exchange favours it. Other singlet molecules are restricted and untested. r²SCAN has no exact exchange, and usually puts barriers too low. Spin–orbit coupling is left out, but for the levels of free O, OH and halogen atoms, which are from separate first-order PBE0 runs in our DFT code.", "CCSD(T)": "On restricted Hartree–Fock orbitals with a frozen core, in def2-TZVPP, plus MP2's change on going to def2-QZVPP. It isn't extrapolated to a complete basis. Transition metals' outer s and p shells, and the d shells of Ga to Br and In to I, are correlated in these valence bases with no counterpoise correction, which overbinds their saddles and complexes (by up to 26 kJ/mol, or 39%, in a few tests in MP2).", "thermal_terms": "Ideal gases at 1 bar, of rigid rotors with unscaled harmonic vibrations, each in one conformer. The entropy of modes under about 100 cm⁻¹ is damped by Grimme's formula. All the methods share these terms.", "rates": "Transition-state theory from the free reactants over each saddle, with Eckart's tunnelling. That is in series with their meeting, as hard spheres 5 Å across, and with the products' parting, by detailed balance with such a meeting (or for a single product, with its falling apart at kT/h). They're forward rates, in the limit of high pressure, with any complex in a steady state. An error of 10 kJ/mol changes one eightfold at 300 °C. The shared entropies' error can be tenfold too, and isn't in the spread."}, "known_errors": ["Against measurements on small molecules, ωB97M-V missed three of our five marks. Its reaction enthalpies are off by 7 kJ/mol on average (8%) in 27 cases with no transition metal, which passed, and by 20 (24%) in 14 with one, which missed. Its 16 rates of abstraction are off threefold on average, which passed. Its 12 other rates are off twentyfold, and their changes between like cases by 106%, which missed. The worst are its only two of transition metals: Ti(NMe2)4 with NH3 is ten million times too slow, for no known reason, and Fe(CO)4 with H2, which changes spin, 20,000 times too fast. Its 20 activation energies are off by 7 kJ/mol (42%), which missed. In that order CCSD(T), which lacks that Ti case, is off by 6%, 16%, elevenfold, eightfold and 21%. Four more cases have no calculated rate. Nearly all the rates are of silanes and germanes, and none is of Mo, W, Ru, Rh or Ir, nor of an exchange between centres, a silylation, an addition to an oxo or a transfer of O.", "In 47 random cases with a rate, most of them small, a separate search from other random starts gave one over ten times higher in 1 (2%), by 300,000 times, and over ten times lower in 2.", "DFT refines only the potential's lowest saddle for a stage, unless that fails. "], "molecules": {"SiCl(CH3)3": {"spin": "singlet", "reacting_bonds": ["C–H 1.10 Å, order 0.93"], "charges_e": ["C -0.24"], "dipole_D": 2.32, "symmetry_number": 3}, "NH2": {"spin": "doublet", "dipole_D": 1.95, "symmetry_number": 2}, "SiCl(CH2)(CH3)2": {"spin": "doublet", "dipole_D": 2.28, "symmetry_number": 1}, "NH3": {"spin": "singlet", "reacting_bonds": ["N–H 1.01 Å, order 1.00"], "charges_e": ["N -0.33"], "dipole_D": 1.7, "symmetry_number": 3}}, "reaction_enthalpy_at_298_K_kJ_mol": {"ωB97M-V": -20.8, "PW6B95-D3(BJ)": -20.7, "PBE0-D3(BJ)": -21.4, "r²SCAN-D4": -22.4, "CCSD(T)": -22.1, "range": "1.7 kJ/mol, 8% of their mean size", "signs": "agree"}, "of_which_zero_point_kJ_mol": 4.2, "reaction_entropy_at_298_K_J_mol_K": 15.6, "ωB97M-V_reaction_free_energy_at_1_bar_kJ_mol": {"100 °C": -26.5, "200 °C": -27.9, "300 °C": -29.2, "400 °C": -30.6}, "paths": [{"whole_spin": "doublet", "tries": 200, "path": "The lowest found. A lower one may exist.", "stages": [{"saddle_between": "the reactants' complex and the products' complex, by descents on the potential, whose saddle is like this one", "imaginary_mode_cm-1": "1808i", "enthalpy_over_the_free_reactants_at_298_K_kJ_mol": {"ωB97M-V": 33.3, "PW6B95-D3(BJ)": 24.5, "PBE0-D3(BJ)": 17.2, "r²SCAN-D4": 11.4, "CCSD(T)": 34.7, "range": "23.3 kJ/mol, 96% of their mean size", "signs": "agree"}, "of_which_zero_point_kJ_mol": -2.4, "entropy_at_298_K_J_mol_K": -130.3, "parting": ["C–H 1.30 Å, order 0.55"], "forming": ["N–H 1.29 Å, order 0.52"], "charge_on_the_first_reactants_atoms_e": 0.04, "spin_on_them": 0.47, "structure_Å": "C 0.00 0.00 0.00; H 0.44 -0.82 0.59; H 0.18 -0.20 -1.07; H 0.52 0.93 0.27; Si -1.82 0.12 0.35; C -2.68 -1.45 -0.14; H -2.47 -1.82 -1.16; H -2.09 -2.28 0.66; H -3.75 -1.51 0.09; C -2.17 0.51 2.13; H -3.25 0.61 2.31; H -1.78 -0.30 2.77; H -1.68 1.45 2.43; Cl -2.59 1.67 -0.80; N -1.58 -3.21 1.41; H -2.44 -3.60 1.81; H -1.30 -3.88 0.70"}]}], "rates": {"°C": [100, 200, 300, 400], "log10_rate_constant_cm3_per_molecule_and_s": {"ωB97M-V": [-17.0, -16.3, -15.8, -15.3], "PW6B95-D3(BJ)": [-15.8, -15.4, -15.0, -14.7], "PBE0-D3(BJ)": [-14.9, -14.6, -14.3, -14.1], "r²SCAN-D4": [-14.2, -14.0, -13.8, -13.7], "CCSD(T)": [-17.2, -16.5, -15.9, -15.4], "range": [3.0, 2.5, 2.1, 1.7]}, "ωB97M-V_log10_chance_per_collision": [-7.8, -7.1, -6.6, -6.2], "ωB97M-V_limited_at_300_°C_by": "a saddle", "ωB97M-V_tunnelling_factor_at_the_highest_saddle": [9.8, 3.9, 2.5, 2.0]}, "run_times": ["search over shapes, conformers and spins, with the learned potential OrbMol-v2, 4 runs (3 to 14 atoms): 9 to 29 s each on 4 vCPUs (AMD EPYC).", "ωB97X-D3(BJ) relaxations and vibrations, and single points in four functionals, in PySCF, 2 runs (13 to 14 atoms): 277 to 279 s each on 8 vCPUs (AMD EPYC, Intel Xeon).", "ωB97X-D3(BJ) relaxations and vibrations, and single points in four functionals, in PySCF, 2 runs (3 to 4 atoms): 12 to 16 s each on 4 vCPUs (AMD EPYC).", "search for a reaction's path, with the learned potential OrbMol-v2, 2 runs (17 atoms): 330 to 334 s each on 16 vCPUs (AMD EPYC).", "ωB97X-D3(BJ) saddle search and vibrations, and single points in four functionals, in PySCF (17 atoms): 951 s on 8 vCPUs (AMD EPYC).", "CCSD(T) in a triple-zeta basis, and MP2 in that and a quadruple-zeta one, in PySCF (17 atoms): 13,748 s on 32 vCPUs (AMD EPYC).", "CCSD(T) in a triple-zeta basis, and MP2 in that and a quadruple-zeta one, in PySCF, 2 runs (13 to 14 atoms): 504 to 2,726 s each on 16 vCPUs (AMD EPYC).", "CCSD(T) in a triple-zeta basis, and MP2 in that and a quadruple-zeta one, in PySCF, 2 runs (3 to 4 atoms): 8 to 11 s each on 4 vCPUs (AMD EPYC)."]}